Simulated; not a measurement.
{"formula": "Mg4NiPt15", "space_group": "P4/mmm", "property": "Bader charges", "method": {"name": "r²SCAN, with Bader's analysis of the density", "program": "our DFT code", "known_error": "In our tests on over 100 crystals, our DFT code's and VASP's mean charges of an element differed by 0.01 e in the median, and by about 0.3 e at most, in perchlorates, where our DFT code's match a calculation with all the electrons."}, "notes": ["Sites are numbered by element in the order of the structure's list, and are given only where an element's atoms differ by 0.05 e or more.", "A Bader charge is not an oxidation state: in a salt it's usually smaller, and in an alloy it also counts how the atoms share the space.", "Our own script averages the atoms' charges, and gives any maximum of the density on a bond between two like atoms of a non-metal or metalloid to those atoms.", "Electrons between the atoms, as in an electride, count as an atom's unless the density has a maximum there.", "The values leave out spin–orbit coupling.", "The remaining notes are on the crystal's structure and ground state.", "r²SCAN can give a metal moments that are too large, or that the real one lacks, and can choose the wrong order."], "structure": {"cell": {"a": 3.911, "c": 19.579}, "sites": [["Mg", "2g", 0, 0, 0.1982], ["Mg", "2g", 0, 0, 0.3995], ["Ni", "1a", 0, 0, 0], ["Pt", "1c", 0.5, 0.5, 0], ["Pt", "2e", 0, 0.5, 0.5], ["Pt", "2h", 0.5, 0.5, 0.1974], ["Pt", "2h", 0.5, 0.5, 0.399], ["Pt", "4i", 0, 0.5, 0.0964], ["Pt", "4i", 0, 0.5, 0.2986]], "relaxed_in": "r²SCAN", "starting_structure": "a guess, made by putting other elements into another crystal's structure, and relaxing or resizing it with learned potentials"}, "values": {"mean_charges_e": {"Mg": 1.66, "Ni": 0.54, "Pt": -0.48}, "charges_of_unlike_sites_e": {"Pt1": -0.18, "Pt2": -0.55, "Pt3": -0.56, "Pt4": -0.56, "Pt5": -0.37, "Pt6": -0.55}, "mean_basin_volumes_Å3": {"Mg": 4.9, "Ni": 10.0, "Pt": 18.0}}, "ground_state": {"method": "r²SCAN", "program": "our DFT code", "energy_above_hull_meV_per_atom": 4, "magnetic_order": "antiferromagnetic"}, "run_times": {"this_property": ["Our DFT code, r²SCAN single point with Bader charges (40 atoms, 200 k-points, spin-polarised): 5.8 min on 16 vCPUs (Intel Xeon)."]}}